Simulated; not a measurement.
{"series": "added HX (7.6 per nm², or 2 for each (1×1) cell of the unreconstructed face), on hydroxylated monoclinic HfO₂(001), with 7.6 bridging OH per nm²", "what_changes": "the halogen X", "about": "These values are gathered from the members' own records, and the series may have further members that aren't given here. A pair of members is compared in the methods that have both. The methods disagree on it if two put it in opposite orders, each by more than any stated margin, and it's otherwise too close to tell if one is within that margin. Signs are counted likewise. A percentage is null where the mean size is within the margin. Agreement between methods doesn't show that they're right.", "quantities": [{"quantity": "the mean energy of HX(g) → HX(surface, split or whole), in eV", "methods_and_checks": ["r²SCAN+rVV10, on the lowest structures that a search on learned potentials and DFT's relaxations found. A mean or a change counts from the starting surface. RPBE, rev-vdW-DF2 and HSE06 are single points on the r²SCAN+rVV10 structures and lattice, and of those only rev-vdW-DF2 has dispersion. The cell keeps the untreated lattice, so a modified layer can be strained. Energies have no zero-point, thermal or spin–orbit terms, and none is a barrier. These values haven't been checked against measurements."], "members": [{"member": "F", "note": "Back bonds broken in the cell: 4 (2 of them to the starting surface's bridging OH, NHₓ or F). Added atoms that lie beneath a neighbour, other than H on N, O or a halogen: 0. Still whole: 0 of the 8 HF. Formed, and still on the surface: 4 H₂O (4 bonded to an atom of the surface).", "r²SCAN+rVV10": -1.54, "RPBE": -0.73, "rev-vdW-DF2": -1.29, "HSE06": -1.18}, {"member": "Cl", "note": "Back bonds broken in the cell: 4 (4 of them to the starting surface's bridging OH, NHₓ or F). Added atoms that lie beneath a neighbour, other than H on N, O or a halogen: 0. Still whole: 0 of the 8 HCl. Formed, and still on the surface: 2 H₃O⁺.", "r²SCAN+rVV10": -1.05, "RPBE": -0.31, "rev-vdW-DF2": -0.89, "HSE06": -0.75}], "agreement": {"margin": 0.03, "all methods": {"on_each_member's_sign": {"agree": 2, "disagree": 0}, "on_each_pair's_order": {"agree": 1, "disagree": 0}}, "RPBE against r²SCAN+rVV10": {"on_each_member's_sign": {"agree": 2, "disagree": 0}, "on_each_pair's_order": {"agree": 1, "disagree": 0}, "mean_difference": 0.775, "mean_absolute_difference_as_percent_of_the_mean_size": 59.8, "mean_absolute_difference_in_changes_between_members_as_percent_of_their_mean_size": 14.3}, "rev-vdW-DF2 against r²SCAN+rVV10": {"on_each_member's_sign": {"agree": 2, "disagree": 0}, "on_each_pair's_order": {"agree": 1, "disagree": 0}, "mean_difference": 0.205, "mean_absolute_difference_as_percent_of_the_mean_size": 15.8, "mean_absolute_difference_in_changes_between_members_as_percent_of_their_mean_size": 18.4}, "HSE06 against r²SCAN+rVV10": {"on_each_member's_sign": {"agree": 2, "disagree": 0}, "on_each_pair's_order": {"agree": 1, "disagree": 0}, "mean_difference": 0.33, "mean_absolute_difference_as_percent_of_the_mean_size": 25.5, "mean_absolute_difference_in_changes_between_members_as_percent_of_their_mean_size": 12.2}}}, {"quantity": "the rise of the vacuum level over the slab's inside, in eV", "methods_and_checks": ["r²SCAN+rVV10, on the lowest structures that a search on learned potentials and DFT's relaxations found. A mean or a change counts from the starting surface. RPBE, rev-vdW-DF2 and HSE06 are single points on the r²SCAN+rVV10 structures and lattice, and of those only rev-vdW-DF2 has dispersion. The cell keeps the untreated lattice, so a modified layer can be strained. Energies have no zero-point, thermal or spin–orbit terms, and none is a barrier. These values haven't been checked against measurements. A rebuilt layer's shift of levels depends on the structure that its search ended in, which all the methods share. In 76 such layers a second search moved it by a mean 22% (0.24 eV) in r²SCAN+rVV10, and by up to 2 eV, with a change of sign. It moved 78 plain overlayers' shifts by a mean 4%, and seven of those by 0.05 to 0.5 eV."], "members": [{"member": "F", "r²SCAN+rVV10": -0.3, "RPBE": -0.26, "rev-vdW-DF2": -0.31, "HSE06": -0.29}, {"member": "Cl", "r²SCAN+rVV10": 1.15, "RPBE": 1.18, "rev-vdW-DF2": 1.07, "HSE06": 1.18}], "agreement": {"margin": 0.03, "all methods": {"on_each_member's_sign": {"agree": 2, "disagree": 0}, "on_each_pair's_order": {"agree": 1, "disagree": 0}}, "RPBE against r²SCAN+rVV10": {"on_each_member's_sign": {"agree": 2, "disagree": 0}, "on_each_pair's_order": {"agree": 1, "disagree": 0}, "mean_difference": 0.035, "mean_absolute_difference_as_percent_of_the_mean_size": 4.8, "mean_absolute_difference_in_changes_between_members_as_percent_of_their_mean_size": 0.7}, "rev-vdW-DF2 against r²SCAN+rVV10": {"on_each_member's_sign": {"agree": 2, "disagree": 0}, "on_each_pair's_order": {"agree": 1, "disagree": 0}, "mean_difference": -0.045, "mean_absolute_difference_as_percent_of_the_mean_size": 6.2, "mean_absolute_difference_in_changes_between_members_as_percent_of_their_mean_size": 4.8}, "HSE06 against r²SCAN+rVV10": {"on_each_member's_sign": {"agree": 2, "disagree": 0}, "on_each_pair's_order": {"agree": 1, "disagree": 0}, "mean_difference": 0.02, "mean_absolute_difference_as_percent_of_the_mean_size": 2.8, "mean_absolute_difference_in_changes_between_members_as_percent_of_their_mean_size": 1.4}}}, {"quantity": "the energy to take off HfX₄(g), in eV", "methods_and_checks": ["r²SCAN+rVV10. Each value is one local removal from the lowest structure that a search found, with ligands from within 5 Å. What stays behind was only relaxed, so a value is an upper bound, and can jump by several eV between members with the atom that was within reach and how well its hole heals. All the methods share those structures, so their agreement doesn't make such a jump a trend in etching. None has been checked against a measurement. RPBE, rev-vdW-DF2 and HSE06 are single points on the r²SCAN+rVV10 structures and lattice, and of those only rev-vdW-DF2 has dispersion. The cell keeps the untreated lattice, so a modified layer can be strained. Energies have no zero-point, thermal or spin–orbit terms, and none is a barrier."], "members": [{"member": "F", "note": "Bonds cut: 5 Hf–F and 6 Hf–O. It had 1 of its 4 ligands, and took 3 from other atoms.", "r²SCAN+rVV10": 6.2, "RPBE": 1.48, "rev-vdW-DF2": 4.84, "HSE06": 4.27}, {"member": "Cl", "note": "Bonds cut: 2 Hf–Cl and 5 Hf–O. It had 2 of its 4 ligands, and took 2 from other atoms.", "r²SCAN+rVV10": 3.9, "RPBE": 0.13, "rev-vdW-DF2": 3.13, "HSE06": 2.28}], "agreement": {"margin": 0.03, "all methods": {"on_each_member's_sign": {"agree": 2, "disagree": 0}, "on_each_pair's_order": {"agree": 1, "disagree": 0}}, "RPBE against r²SCAN+rVV10": {"on_each_member's_sign": {"agree": 2, "disagree": 0}, "on_each_pair's_order": {"agree": 1, "disagree": 0}, "mean_difference": -4.25, "mean_absolute_difference_as_percent_of_the_mean_size": 84.1, "mean_absolute_difference_in_changes_between_members_as_percent_of_their_mean_size": 41.3}, "rev-vdW-DF2 against r²SCAN+rVV10": {"on_each_member's_sign": {"agree": 2, "disagree": 0}, "on_each_pair's_order": {"agree": 1, "disagree": 0}, "mean_difference": -1.07, "mean_absolute_difference_as_percent_of_the_mean_size": 21.1, "mean_absolute_difference_in_changes_between_members_as_percent_of_their_mean_size": 25.7}, "HSE06 against r²SCAN+rVV10": {"on_each_member's_sign": {"agree": 2, "disagree": 0}, "on_each_pair's_order": {"agree": 1, "disagree": 0}, "mean_difference": -1.78, "mean_absolute_difference_as_percent_of_the_mean_size": 35.1, "mean_absolute_difference_in_changes_between_members_as_percent_of_their_mean_size": 13.5}}}, {"quantity": "the energy to take off H₂O(g), in eV", "methods_and_checks": ["r²SCAN+rVV10. Each value is one local removal from the lowest structure that a search found, with ligands from within 5 Å. What stays behind was only relaxed, so a value is an upper bound, and can jump by several eV between members with the atom that was within reach and how well its hole heals. All the methods share those structures, so their agreement doesn't make such a jump a trend in etching. None has been checked against a measurement. RPBE, rev-vdW-DF2 and HSE06 are single points on the r²SCAN+rVV10 structures and lattice, and of those only rev-vdW-DF2 has dispersion. The cell keeps the untreated lattice, so a modified layer can be strained. Energies have no zero-point, thermal or spin–orbit terms, and none is a barrier."], "members": [{"member": "F", "note": "Bonds cut: 1 Hf–O. It had 2 of its 2 ligands already.", "r²SCAN+rVV10": 1.07, "RPBE": 0.12, "rev-vdW-DF2": 0.87, "HSE06": 0.62}, {"member": "Cl", "note": "Bonds cut: 1 O–H. It had 2 of its 2 ligands already.", "r²SCAN+rVV10": 1.35, "RPBE": 0.56, "rev-vdW-DF2": 1.24, "HSE06": 1.05}], "agreement": {"margin": 0.03, "all methods": {"on_each_member's_sign": {"agree": 2, "disagree": 0}, "on_each_pair's_order": {"agree": 1, "disagree": 0}}, "RPBE against r²SCAN+rVV10": {"on_each_member's_sign": {"agree": 2, "disagree": 0}, "on_each_pair's_order": {"agree": 1, "disagree": 0}, "mean_difference": -0.87, "mean_absolute_difference_as_percent_of_the_mean_size": 71.9, "mean_absolute_difference_in_changes_between_members_as_percent_of_their_mean_size": 57.1}, "rev-vdW-DF2 against r²SCAN+rVV10": {"on_each_member's_sign": {"agree": 2, "disagree": 0}, "on_each_pair's_order": {"agree": 1, "disagree": 0}, "mean_difference": -0.155, "mean_absolute_difference_as_percent_of_the_mean_size": 12.8, "mean_absolute_difference_in_changes_between_members_as_percent_of_their_mean_size": 32.1}, "HSE06 against r²SCAN+rVV10": {"on_each_member's_sign": {"agree": 2, "disagree": 0}, "on_each_pair's_order": {"agree": 1, "disagree": 0}, "mean_difference": -0.375, "mean_absolute_difference_as_percent_of_the_mean_size": 31.0, "mean_absolute_difference_in_changes_between_members_as_percent_of_their_mean_size": 53.6}}}]}